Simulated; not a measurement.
{"series": "Reactions of Ni(PF3)3 in the gas: oxidative addition", "what_changes": "the other molecule", "about": "These values are gathered from the members' own records, and the series may have further members that aren't given here. A pair of members is compared in the methods that have both. The methods disagree on it if two put it in opposite orders, each by more than any stated margin, and it's otherwise too close to tell if one is within that margin. Signs are counted likewise. A percentage is null where the mean size is within the margin. Agreement between methods doesn't show that they're right.", "quantities": [{"quantity": "the reaction's enthalpy at 298 K, in kJ/mol", "methods_and_checks": ["Single points in def2-TZVPD in PySCF, on ωB97X-D3(BJ) structures (or in a few cases ωB97X-V's) that the learned potential OrbMol-v2 proposed, with harmonic thermal terms. Each is one reaction of free molecules in the gas, which was listed by rule, and the pair may react faster in another way. Against measurements on small molecules, ωB97M-V missed three of our five marks. Its reaction enthalpies are off by 7 kJ/mol on average (8%) in 27 cases with no transition metal, which passed, and by 20 (24%) in 14 with one, which missed. Its 16 rates of abstraction are off threefold on average, which passed. Its 12 other rates are off twentyfold, and their changes between like cases by 106%, which missed. The worst are its only two of transition metals: Ti(NMe2)4 with NH3 is ten million times too slow, for no known reason, and Fe(CO)4 with H2, which changes spin, 20,000 times too fast. Its 20 activation energies are off by 7 kJ/mol (42%), which missed. In that order CCSD(T), which lacks that Ti case, is off by 6%, 16%, elevenfold, eightfold and 21%. Four more cases have no calculated rate. Nearly all the rates are of silanes and germanes, and none is of Mo, W, Ru, Rh or Ir, nor of an exchange between centres, a silylation, an addition to an oxo or a transfer of O."], "members": [{"note": "Its own record has doubts.", "ωB97M-V": -48.4, "PW6B95-D3(BJ)": -51.6, "PBE0-D3(BJ)": -53.9, "r²SCAN-D4": -74.8}, {"note": "Its own record has doubts.", "ωB97M-V": 77.7, "PW6B95-D3(BJ)": 90.9, "PBE0-D3(BJ)": 74.7, "r²SCAN-D4": 51.3}, {"note": "Its own record has doubts.", "ωB97M-V": 1.8, "PW6B95-D3(BJ)": 17.3, "PBE0-D3(BJ)": -1.9, "r²SCAN-D4": -22.1}, {"note": "Its own record has doubts.", "ωB97M-V": 71.8, "PW6B95-D3(BJ)": 81.0, "PBE0-D3(BJ)": 76.6, "r²SCAN-D4": 47.4}, {"note": "Its own record has doubts.", "ωB97M-V": -34.3, "PW6B95-D3(BJ)": -25.6, "PBE0-D3(BJ)": -34.0, "r²SCAN-D4": -53.7}, {"note": "Its own record has doubts.", "ωB97M-V": -72.2, "PW6B95-D3(BJ)": -68.5, "PBE0-D3(BJ)": -79.2, "r²SCAN-D4": -94.2}, {"ωB97M-V": -73.3, "PW6B95-D3(BJ)": -64.6, "PBE0-D3(BJ)": -77.2, "r²SCAN-D4": -100.6}, {"note": "Its own record has doubts.", "ωB97M-V": 11.9, "PW6B95-D3(BJ)": 13.8, "PBE0-D3(BJ)": 5.1, "r²SCAN-D4": -14.2}, {"note": "Its own record has doubts.", "ωB97M-V": -65.2, "PW6B95-D3(BJ)": -57.7, "PBE0-D3(BJ)": -74.4, "r²SCAN-D4": -89.4}, {"note": "Its own record has doubts.", "ωB97M-V": -28.8, "PW6B95-D3(BJ)": -19.3, "PBE0-D3(BJ)": -39.1, "r²SCAN-D4": -61.0}]}, {"quantity": "the enthalpy of the fastest path's highest saddle over the free reactants at 298 K, in kJ/mol", "methods_and_checks": ["Single points in def2-TZVPD in PySCF, on ωB97X-D3(BJ) structures (or in a few cases ωB97X-V's) that the learned potential OrbMol-v2 proposed, with harmonic thermal terms. Each is one reaction of free molecules in the gas, which was listed by rule, and the pair may react faster in another way. Against measurements on small molecules, ωB97M-V missed three of our five marks. Its reaction enthalpies are off by 7 kJ/mol on average (8%) in 27 cases with no transition metal, which passed, and by 20 (24%) in 14 with one, which missed. Its 16 rates of abstraction are off threefold on average, which passed. Its 12 other rates are off twentyfold, and their changes between like cases by 106%, which missed. The worst are its only two of transition metals: Ti(NMe2)4 with NH3 is ten million times too slow, for no known reason, and Fe(CO)4 with H2, which changes spin, 20,000 times too fast. Its 20 activation energies are off by 7 kJ/mol (42%), which missed. In that order CCSD(T), which lacks that Ti case, is off by 6%, 16%, elevenfold, eightfold and 21%. Four more cases have no calculated rate. Nearly all the rates are of silanes and germanes, and none is of Mo, W, Ru, Rh or Ir, nor of an exchange between centres, a silylation, an addition to an oxo or a transfer of O."], "members": [{"member": "Ni(PF3)3 + CH3CH2I → Ni(C2H5)I(PF3)3", "note": "Its own record has doubts.", "ωB97M-V": 60.2, "PW6B95-D3(BJ)": 50.6, "PBE0-D3(BJ)": 47.3, "r²SCAN-D4": 23.1}, {"member": "Ni(PF3)3 + HCl → NiHCl(PF3)3", "note": "Its own record has doubts.", "ωB97M-V": 9.7, "PW6B95-D3(BJ)": 14.4, "PBE0-D3(BJ)": 1.1, "r²SCAN-D4": -23.4}, {"member": "Ni(PF3)3 + HI → NiHI(PF3)3", "note": "Its own record has doubts.", "ωB97M-V": -54.8, "PW6B95-D3(BJ)": -54.9, "PBE0-D3(BJ)": -68.7, "r²SCAN-D4": -86.7}], "agreement": {"margin": 4.0, "all methods": {"on_each_member's_sign": {"agree": 2, "disagree": 1}, "on_each_pair's_order": {"agree": 3, "disagree": 0}}, "PW6B95-D3(BJ) against ωB97M-V": {"on_each_member's_sign": {"agree": 3, "disagree": 0}, "on_each_pair's_order": {"agree": 3, "disagree": 0}, "mean_difference": -1.67, "mean_absolute_difference_as_percent_of_the_mean_size": 11.5, "mean_absolute_difference_in_changes_between_members_as_percent_of_their_mean_size": 12.4}, "PBE0-D3(BJ) against ωB97M-V": {"on_each_member's_sign": {"agree": 2, "disagree": 0, "too_close_to_tell": 1}, "on_each_pair's_order": {"agree": 3, "disagree": 0}, "mean_difference": -11.8, "mean_absolute_difference_as_percent_of_the_mean_size": 28.4, "mean_absolute_difference_in_changes_between_members_as_percent_of_their_mean_size": 4.6}, "r²SCAN-D4 against ωB97M-V": {"on_each_member's_sign": {"agree": 2, "disagree": 1}, "on_each_pair's_order": {"agree": 3, "disagree": 0}, "mean_difference": -34.0, "mean_absolute_difference_as_percent_of_the_mean_size": 81.9, "mean_absolute_difference_in_changes_between_members_as_percent_of_their_mean_size": 4.5}}}]}